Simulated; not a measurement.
{"reaction": "ScCp2Cl + N2H4 → Sc(NH2NH)Cp2 + HCl", "what": "Protolysis in the gas: the NH2NH of N2H4 takes the place of Cl on Sc, and that leaves with its H.", "abbreviations": {"Cp": "cyclopentadienyl, C5H5"}, "about": "One reaction of two uncharged molecules in the gas. The first is a precursor for atomic layer or chemical vapour deposition, a fragment of one or the product of its earlier exchanges, and the other a co-reactant, etchant, by-product or radical that it may meet. Such reactions run where doses overlap, and are only analogues of those on a surface. The reaction was listed by rule, so the same pair may react faster in another way, and its molecules may never have been made. Each is taken as a monomer, though some, such as BH3 and many of Al's, dimerise. Formulas show which atoms are joined, and no multiple bonds.", "method": {"program": "PySCF 2.15.1, in Gaussian basis sets with density fitting. Elements beyond Kr have scalar-relativistic core potentials, and lighter ones no relativity.", "search": "The learned potential OrbMol-v2 searched each molecule's shapes, conformers and spins. It sought the path from random guesses with the bonds half made, and by drawing the free molecules together, and followed each saddle down on both sides. Isomers of one complex are taken to interconvert freely.", "structures": "The lowest few forms of each molecule and the lowest path's saddles were relaxed in ωB97X-D3(BJ), in def2-TZVP with def2-SVP on C and H. So were that path's intermediates, and the reactants' complex and the deepest one where the potential binds them by over 34 kJ/mol, in one whole spin. That functional also gave the harmonic vibrations (by finite differences), the dipoles, the Mayer bond orders and the Hirshfeld charges, whose free atoms are spherical, spin-restricted Hartree–Fock ones.", "energies": "Single points on those structures in def2-TZVPD, with no counterpoise correction. ωB97M-V is the main method, and each molecule has the spin that is lowest in it. Open shells are unrestricted, and so is a singlet saddle, pair's complex or molecule with a partly filled d shell, where ωB97X-D3(BJ) finds that lower. Those states were tested for stability only in that functional, from which the others start. The d⁰ molecules of Cr, Ru and Os were tested too, unless a doubt says otherwise, but are taken as open shells only where all four functionals prefer that by 8 kJ/mol or more, since exact exchange favours it. Other singlet molecules are restricted and untested. r²SCAN has no exact exchange, and usually puts barriers too low. Spin–orbit coupling is left out, but for the levels of free O, OH and halogen atoms, which are from separate first-order PBE0 runs in our DFT code.", "thermal_terms": "Ideal gases at 1 bar, of rigid rotors with unscaled harmonic vibrations, each in one conformer. The entropy of modes under about 100 cm⁻¹ is damped by Grimme's formula. All the methods share these terms.", "rates": "Transition-state theory from the free reactants over each saddle, with Eckart's tunnelling. That is in series with their meeting, as hard spheres 5 Å across, and with the products' parting, by detailed balance with such a meeting (or for a single product, with its falling apart at kT/h). They're forward rates, in the limit of high pressure, with any complex in a steady state. An error of 10 kJ/mol changes one eightfold at 300 °C. The shared entropies' error can be tenfold too, and isn't in the spread."}, "known_errors": ["Against measurements on small molecules, ωB97M-V missed three of our five marks. Its reaction enthalpies are off by 7 kJ/mol on average (8%) in 27 cases with no transition metal, which passed, and by 20 (24%) in 14 with one, which missed. Its 16 rates of abstraction are off threefold on average, which passed. Its 12 other rates are off twentyfold, and their changes between like cases by 106%, which missed. The worst are its only two of transition metals: Ti(NMe2)4 with NH3 is ten million times too slow, for no known reason, and Fe(CO)4 with H2, which changes spin, 20,000 times too fast. Its 20 activation energies are off by 7 kJ/mol (42%), which missed. In that order CCSD(T), which lacks that Ti case, is off by 6%, 16%, elevenfold, eightfold and 21%. Four more cases have no calculated rate. Nearly all the rates are of silanes and germanes, and none is of Mo, W, Ru, Rh or Ir, nor of an exchange between centres, a silylation, an addition to an oxo or a transfer of O.", "In 47 random cases with a rate, most of them small, a separate search from other random starts gave one over ten times higher in 1 (2%), by 300,000 times, and over ten times lower in 2.", "DFT refines only the potential's lowest saddle for a stage, unless that fails. "], "molecules": {"ScCp2Cl": {"spin": "singlet", "reacting_bonds": ["Sc–Cl 2.37 Å, order 1.00"], "charges_e": ["Sc +0.44"], "dipole_D": 3.62, "symmetry_number": 1}, "N2H4": {"spin": "singlet", "reacting_bonds": ["H–N 1.02 Å, order 0.99"], "dipole_D": 2.04, "symmetry_number": 2}, "Sc(NH2NH)Cp2": {"spin": "singlet", "reacting_bonds": ["Sc–N 2.07 Å, order 0.89; summed over that group's 2 donor atoms, 1.40"], "charges_e": ["Sc +0.41"], "dipole_D": 2.41, "symmetry_number": 1}, "HCl": {"spin": "singlet", "reacting_bonds": ["H–Cl 1.28 Å, order 0.99"], "dipole_D": 1.26, "symmetry_number": 1}}, "reaction_enthalpy_at_298_K_kJ_mol": {"ωB97M-V": 83.8, "PW6B95-D3(BJ)": 84.7, "PBE0-D3(BJ)": 87.4, "r²SCAN-D4": 78.3, "range": "9.1 kJ/mol, 11% of their mean size", "signs": "agree"}, "of_which_zero_point_kJ_mol": -13.7, "ωB97M-V_reaction_free_energy_at_1_bar_kJ_mol": {"100 °C": 96.2, "200 °C": 99.0, "300 °C": 101.5, "400 °C": 103.8}, "paths": [{"whole_spin": "singlet", "tries": 88, "path": "The lowest found. A lower one may exist.", "stages": [{"no_barrier": "On the potential the free products can fall together into the reactants' complex with no barrier. ωB97X-D3(BJ) single points at 20 places on that approach, from +5 to -218 kJ/mol over those molecules in their lowest spins, show none over 4 kJ/mol, though one between two of them wouldn't show, and that functional and basis tend to bind more than ωB97M-V does."}], "lowest_complexes_found": [{"what": "the reactants' complex", "enthalpy_over_the_free_reactants_at_298_K_kJ_mol": {"ωB97M-V": -105.5, "PW6B95-D3(BJ)": -103.8, "PBE0-D3(BJ)": -102.1, "r²SCAN-D4": -106.0, "range": "3.9 kJ/mol, 4% of their mean size", "signs": "agree"}, "entropy_at_298_K_J_mol_K": -180.7, "parting": ["Sc–Cl 2.42 Å, order 0.90", "H–N 1.02 Å, order 0.97"], "forming": ["Sc–N 2.34 Å, order 0.43; summed over that group's 2 donor atoms, 0.46", "H–Cl 2.48 Å, order 0.06"], "charge_on_the_first_reactants_atoms_e": -0.21}]}], "rates": {"no_saddle": "The methods enter only by the reaction's free energy, so their agreement says nothing of the rate's error.", "°C": [100, 200, 300, 400], "log10_rate_constant_cm3_per_molecule_and_s": {"ωB97M-V": [-22.9, -20.3, -18.6, -17.3], "PW6B95-D3(BJ)": [-23.0, -20.4, -18.6, -17.4], "PBE0-D3(BJ)": [-23.4, -20.7, -18.9, -17.6], "r²SCAN-D4": [-22.1, -19.7, -18.1, -16.9], "range": [1.3, 1.0, 0.8, 0.7]}, "ωB97M-V_log10_chance_per_collision": [-13.5, -11.0, -9.3, -8.1], "ωB97M-V_limited_at_300_°C_by": "the products' parting, so this is only a ceiling, and the need to line up can make the real rate far lower"}, "run_times": ["search over shapes, conformers and spins, with the learned potential OrbMol-v2, 3 runs (2 to 22 atoms): 10 to 123 s each on 4 vCPUs (AMD EPYC).", "ωB97X-D3(BJ) relaxations and vibrations, and single points in four functionals, in PySCF (22 atoms): 3,565 s on 8 vCPUs (AMD EPYC).", "ωB97X-D3(BJ) relaxations and vibrations, and single points in four functionals, in PySCF, 2 runs (2 to 6 atoms): 8 to 35 s each on 4 vCPUs (AMD EPYC).", "search over shapes, conformers and spins, with the learned potential OrbMol-v2 (26 atoms): 170 s on 16 vCPUs (AMD EPYC).", "ωB97X-D3(BJ) relaxations and vibrations, and single points in four functionals, in PySCF (26 atoms): 2,076 s on 16 vCPUs (AMD EPYC).", "search for a reaction's path, with the learned potential OrbMol-v2 (28 atoms): 1,295 s on 16 vCPUs (AMD EPYC).", "ωB97X-D3(BJ) single points along a path, in PySCF (28 atoms): 482 s on 16 vCPUs (AMD EPYC).", "ωB97X-D3(BJ) relaxation of a complex, its vibrations, and single points in four functionals, in PySCF (28 atoms): 2,597 s on 16 vCPUs (AMD EPYC)."]}